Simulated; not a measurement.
{"series": "Diffusion of Ag in place of Si, with one Si vacancy, along grain boundaries of MoSi2 (C11b)", "what_changes": "the boundary", "about": "These values are gathered from the members' own records, and the series may have further members that aren't given here. A pair of members is compared in the methods that have both. The methods disagree on it if two put it in opposite orders, each by more than any stated margin, and it's otherwise too close to tell if one is within that margin. Signs are counted likewise. A percentage is null where the mean size is within the margin. Agreement between methods doesn't show that they're right.", "quantities": [{"quantity": "migration barrier in the easiest direction, in eV", "methods_and_checks": ["r²SCAN forms and saddles in the DFT code, from a learned potential's search, with the other methods as single points on those structures, scaled to their own lattices. They're at 0 K, with one defect in a small periodic cell. Each migration barrier counts from the lowest state in its own cell, so a boundary that binds the mover can have a higher one than the crystal and still carry more. A migration barrier leaves out the cost of forming the defect. Antisites weren't sought beside a guest, while one of the host's own defects stands for any small group that was found with that atom less or more. Too few measurements could be compared to pass or fail our migration barriers in conducting compounds. The mean error of r²SCAN was 1.56 eV for 3 loosely measured activation energies of guests in films of TiN (205% of their size, with all of ours too high). Such measurements disagree widely, and a film may have open gaps between its grains."], "members": [{"member": "(211) twin boundary", "r²SCAN": 2.38, "PBEsol": 2.3, "RPBE": 2.18}, {"member": "(112)[1-10] symmetric tilt boundary", "note": "For Ag in place of Si, with one Si vacancy, at the boundary: in this narrow cell it can travel through its periodic image, by a closed row of displaced atoms or by leaving a part of itself behind, which is no lone defect's route. Such forms, and the hops whose proposed paths do so, were set aside. ", "r²SCAN": 2.19, "PBEsol": 2.13, "RPBE": 2.01}, {"member": "(114)[1-10] symmetric tilt boundary", "r²SCAN": 1.92, "PBEsol": 1.93, "RPBE": 1.9}], "agreement": {"margin": 0.05, "all methods": {"on_each_member's_sign": {"agree": 3, "disagree": 0}, "on_each_pair's_order": {"agree": 3, "disagree": 0}}, "PBEsol against r²SCAN": {"on_each_member's_sign": {"agree": 3, "disagree": 0}, "on_each_pair's_order": {"agree": 3, "disagree": 0}, "mean_difference": -0.0433, "mean_absolute_difference_as_percent_of_the_mean_size": 2.3, "mean_absolute_difference_in_changes_between_members_as_percent_of_their_mean_size": 19.6}, "RPBE against r²SCAN": {"on_each_member's_sign": {"agree": 3, "disagree": 0}, "on_each_pair's_order": {"agree": 3, "disagree": 0}, "mean_difference": -0.133, "mean_absolute_difference_as_percent_of_the_mean_size": 6.2, "mean_absolute_difference_in_changes_between_members_as_percent_of_their_mean_size": 39.1}}}, {"quantity": "segregation energy of the lowest state, in eV (negative where it's bound)", "methods_and_checks": [{"for": ["(211) twin boundary", "(114)[1-10] symmetric tilt boundary"], "about": "r²SCAN forms and saddles in the DFT code, from a learned potential's search, with the other methods as single points on those structures, scaled to their own lattices. They're at 0 K, with one defect in a small periodic cell. Each migration barrier counts from the lowest state in its own cell, so a boundary that binds the mover can have a higher one than the crystal and still carry more. A migration barrier leaves out the cost of forming the defect. Antisites weren't sought beside a guest, while one of the host's own defects stands for any small group that was found with that atom less or more. Too few measurements could be compared to pass or fail our migration barriers in conducting compounds. The mean error of r²SCAN was 1.56 eV for 3 loosely measured activation energies of guests in films of TiN (205% of their size, with all of ours too high). Such measurements disagree widely, and a film may have open gaps between its grains. The perfect crystal's energy, from which a segregation energy counts, is corrected to a cell of 432 sites, by a method's own change there, or else by that of r²SCAN (or RPBE, for RPBE+D4). In MoSi2 and WSi2 a defect's energy can converge slowly with the cell's size. So a weak binding's sign may differ at a lower coverage. "}, {"for": ["(112)[1-10] symmetric tilt boundary"], "about": "r²SCAN forms and saddles in the DFT code, from a learned potential's search, with the other methods as single points on those structures, scaled to their own lattices. They're at 0 K, with one defect in a small periodic cell. Each migration barrier counts from the lowest state in its own cell, so a boundary that binds the mover can have a higher one than the crystal and still carry more. A migration barrier leaves out the cost of forming the defect. Antisites weren't sought beside a guest, while one of the host's own defects stands for any small group that was found with that atom less or more. Too few measurements could be compared to pass or fail our migration barriers in conducting compounds. The mean error of r²SCAN was 1.56 eV for 3 loosely measured activation energies of guests in films of TiN (205% of their size, with all of ours too high). Such measurements disagree widely, and a film may have open gaps between its grains. In MoSi2 and WSi2 a defect's energy can converge slowly with the cell's size. So a weak binding's sign may differ at a lower coverage. For Si sites at this twin the two cells' errors mostly cancel, so the perfect crystal's usual cell is kept. "}], "members": [{"member": "(211) twin boundary", "r²SCAN": -2.84, "PBEsol": -2.66, "RPBE": -2.47}, {"member": "(112)[1-10] symmetric tilt boundary", "note": "For Ag in place of Si, with one Si vacancy, at the boundary: in this narrow cell it can travel through its periodic image, by a closed row of displaced atoms or by leaving a part of itself behind, which is no lone defect's route. Such forms, and the hops whose proposed paths do so, were set aside. ", "r²SCAN": -2.9, "PBEsol": -3.01, "RPBE": -2.75}, {"member": "(114)[1-10] symmetric tilt boundary", "r²SCAN": -3.76, "PBEsol": -3.71, "RPBE": -3.46}], "agreement": {"margin": 0.05, "all methods": {"on_each_member's_sign": {"agree": 3, "disagree": 0}, "on_each_pair's_order": {"agree": 3, "disagree": 0}}, "PBEsol against r²SCAN": {"on_each_member's_sign": {"agree": 3, "disagree": 0}, "on_each_pair's_order": {"agree": 3, "disagree": 0}, "mean_difference": 0.04, "mean_absolute_difference_as_percent_of_the_mean_size": 3.6, "mean_absolute_difference_in_changes_between_members_as_percent_of_their_mean_size": 31.5}, "RPBE against r²SCAN": {"on_each_member's_sign": {"agree": 3, "disagree": 0}, "on_each_pair's_order": {"agree": 3, "disagree": 0}, "mean_difference": 0.273, "mean_absolute_difference_as_percent_of_the_mean_size": 8.6, "mean_absolute_difference_in_changes_between_members_as_percent_of_their_mean_size": 23.9}}}, {"quantity": "migration barrier in the easiest direction less the perfect crystal's, in eV"}, {"quantity": "activation energy of that mover's dilute flux in the easiest direction less the perfect crystal's, in eV (with the segregation energy counted)"}]}